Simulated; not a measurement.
{"formula": "Al2Sn2S5", "space_group": "Pna2_1", "property": "Raman spectrum", "method": {"name": "harmonic modes at Γ, from force constants, Born charges and Raman tensors by perturbation theory in r²SCAN, with Placzek's formula for a powder's areas at 532 nm and 300 K, off resonance", "program": "The DFT code, with our own scripts for the modes, their symmetries and their areas", "known_error": "In our tests on 40 insulators, half of 110 measured Raman lines were met within 1.4%, and nine in ten within 7%; the line of largest area was the one that is measured strongest in 8 of 10 crystals (whose spectra we took from memory), and no efficiency was set against a measured one."}, "notes": ["Strongest means of largest area. Widths aren't calculated, and a narrow line may stand taller.", "Only a few kinds of bond are examined in naming a mode's motion, so it may also stretch others.", "Polar modes are given at their transverse frequencies, with only the Raman area that is scattered within about 15 cm⁻¹ of those. Their longitudinal and oblique waves scatter at other frequencies, and are left out of the lines, the total and the shares.", "Stability away from Γ wasn't calculated.", "The values leave out spin–orbit coupling.", "The remaining notes are on the crystal's structure and ground state.", "The gap in r²SCAN is typically 20 to 30% too narrow, by our tests."], "caution": "Some of these results are doubtful; see the notes after them.", "structure": {"cell": {"a": 12.573, "b": 6.327, "c": 10.958}, "sites": [["Al", "4a", 0.1815, 0.1502, 0], ["Al", "4a", 0.2321, 0.6463, 0.1668], ["Sn", "4a", 0.0157, 0.4496, 0.5245], ["Sn", "4a", 0.039, 0.0475, 0.298], ["S", "4a", 0.0084, 0.1409, 0.0586], ["S", "4a", 0.0634, 0.6456, 0.2419], ["S", "4a", 0.172, 0.986, 0.8151], ["S", "4a", 0.2133, 0.4847, 0.6381], ["S", "4a", 0.2269, 0.4893, 0.9837]], "relaxed_in": "r²SCAN", "starting_structure": "a guess, made by putting other elements into another crystal's structure, and relaxing or resizing it with learned potentials"}, "values": {"lines_allowed_by_symmetry": 105, "strongest_line_cm-1": 56, "strongest_line_percent_of_area": 10, "strongest_line_efficiency_1e-9_per_cm_per_sr": 1700, "total_efficiency_1e-9_per_cm_per_sr": 17000, "lines": [{"frequency_cm-1": 33, "symmetry": "A1", "area_percent_of_strongest": null, "kinetic_energy_and_motion": "Sn 69%, S 22%"}, {"frequency_cm-1": 41, "symmetry": "B1", "area_percent_of_strongest": null, "kinetic_energy_and_motion": "Sn 75%, S 22%"}, {"frequency_cm-1": 42, "symmetry": "A2", "area_percent_of_strongest": null, "kinetic_energy_and_motion": "Sn 83%"}, {"frequency_cm-1": 52, "symmetry": "A1", "area_percent_of_strongest": 53, "kinetic_energy_and_motion": "Sn 74%, S 19%"}, {"frequency_cm-1": 53, "symmetry": "B1", "area_percent_of_strongest": 49, "kinetic_energy_and_motion": "Sn 83%"}, {"frequency_cm-1": 53, "symmetry": "B2", "area_percent_of_strongest": 2, "kinetic_energy_and_motion": "Sn 72%, S 19%"}, {"frequency_cm-1": 54, "symmetry": "A2", "area_percent_of_strongest": "<1", "kinetic_energy_and_motion": "Sn 80%, S 16%"}, {"frequency_cm-1": 56, "symmetry": "A1", "area_percent_of_strongest": 100, "kinetic_energy_and_motion": "Sn 78%, S 18%"}, {"frequency_cm-1": 60, "symmetry": "A1", "area_percent_of_strongest": 31, "kinetic_energy_and_motion": "S 46%, Sn 38%, Al 16%"}, {"frequency_cm-1": 61, "symmetry": "A2", "area_percent_of_strongest": "<1", "kinetic_energy_and_motion": "Sn 86%"}, {"frequency_cm-1": 63, "symmetry": "B2", "area_percent_of_strongest": 16, "kinetic_energy_and_motion": "Sn 72%, S 25%"}, {"frequency_cm-1": 68, "symmetry": "A2", "area_percent_of_strongest": 2, "kinetic_energy_and_motion": "Sn 73%, S 22%"}, {"frequency_cm-1": 70, "symmetry": "B2", "area_percent_of_strongest": "<1", "kinetic_energy_and_motion": "Sn 62%, S 29%"}, {"frequency_cm-1": 71, "symmetry": "B1", "area_percent_of_strongest": 2, "kinetic_energy_and_motion": "Sn 71%, S 25%"}, {"frequency_cm-1": 74, "symmetry": "A2", "area_percent_of_strongest": "<1", "kinetic_energy_and_motion": "Sn 70%, S 23%"}, {"frequency_cm-1": 76, "symmetry": "A2", "area_percent_of_strongest": "<1", "kinetic_energy_and_motion": "Sn 85%"}, {"frequency_cm-1": 78, "symmetry": "A1", "area_percent_of_strongest": 8, "kinetic_energy_and_motion": "S 47%, Sn 43%"}, {"frequency_cm-1": 79, "symmetry": "B2", "area_percent_of_strongest": 7, "kinetic_energy_and_motion": "Sn 70%, S 23%"}, {"frequency_cm-1": 84, "symmetry": "A1", "area_percent_of_strongest": 10, "kinetic_energy_and_motion": "Sn 64%, S 29%"}, {"frequency_cm-1": 89, "symmetry": "B1", "area_percent_of_strongest": 5, "kinetic_energy_and_motion": "Sn 78%, S 20%"}, {"frequency_cm-1": 90, "symmetry": "B1", "area_percent_of_strongest": 15, "kinetic_energy_and_motion": "Sn 57%, S 36%"}, {"frequency_cm-1": 92, "symmetry": "B2", "area_percent_of_strongest": 41, "kinetic_energy_and_motion": "Sn 71%, S 21%"}, {"frequency_cm-1": 93, "symmetry": "A1", "area_percent_of_strongest": 81, "kinetic_energy_and_motion": "Sn 69%, S 24%"}, {"frequency_cm-1": 95, "symmetry": "B2", "area_percent_of_strongest": 14, "kinetic_energy_and_motion": "S 43%, Sn 38%, Al 19%"}, {"frequency_cm-1": 100, "symmetry": "B1", "area_percent_of_strongest": 8, "kinetic_energy_and_motion": "Sn 69%, S 23%"}, {"frequency_cm-1": 101, "symmetry": "B2", "area_percent_of_strongest": 16, "kinetic_energy_and_motion": "Sn 66%, S 24%"}, {"frequency_cm-1": 102, "symmetry": "A1", "area_percent_of_strongest": 69, "kinetic_energy_and_motion": "S 46%, Sn 38%, Al 16%"}, {"frequency_cm-1": 103, "symmetry": "B1", "area_percent_of_strongest": 11, "kinetic_energy_and_motion": "S 47%, Sn 30%, Al 22%"}, {"frequency_cm-1": 111, "symmetry": "A2", "area_percent_of_strongest": "<1", "kinetic_energy_and_motion": "S 52%, Al 27%, Sn 21%"}, {"frequency_cm-1": 123, "symmetry": "A2", "area_percent_of_strongest": "<1", "kinetic_energy_and_motion": "S 79%"}, {"frequency_cm-1": 125, "symmetry": "B2", "area_percent_of_strongest": 3, "kinetic_energy_and_motion": "S 70%, Al 18%"}, {"frequency_cm-1": 127, "symmetry": "B1", "area_percent_of_strongest": "<1", "kinetic_energy_and_motion": "S 70%, Al 24%"}, {"frequency_cm-1": 130, "symmetry": "A2", "area_percent_of_strongest": "<1", "kinetic_energy_and_motion": "S 68%, Al 24%"}, {"frequency_cm-1": 141, "symmetry": "A2", "area_percent_of_strongest": "<1", "kinetic_energy_and_motion": "S 80%"}, {"frequency_cm-1": 144, "symmetry": "A2", "area_percent_of_strongest": "<1", "kinetic_energy_and_motion": "S 60%, Al 33%"}, {"frequency_cm-1": 144, "symmetry": "B2", "area_percent_of_strongest": 4, "kinetic_energy_and_motion": "S 79%"}, {"frequency_cm-1": 154, "symmetry": "A1", "area_percent_of_strongest": 20, "kinetic_energy_and_motion": "S 70%, Al 21%"}, {"frequency_cm-1": 154, "symmetry": "B1", "area_percent_of_strongest": 3, "kinetic_energy_and_motion": "S 63%, Al 34%"}, {"frequency_cm-1": 159, "symmetry": "A2", "area_percent_of_strongest": "<1", "kinetic_energy_and_motion": "S 74%, Al 21%"}, {"frequency_cm-1": 162, "symmetry": "B2", "area_percent_of_strongest": 1, "kinetic_energy_and_motion": "S 61%, Al 31%"}, {"frequency_cm-1": 164, "symmetry": "A1", "area_percent_of_strongest": 4, "kinetic_energy_and_motion": "S 77%, Al 19%"}, {"frequency_cm-1": 165, "symmetry": "B1", "area_percent_of_strongest": "<1", "kinetic_energy_and_motion": "S 77%, Al 17%"}, {"frequency_cm-1": 167, "symmetry": "A1", "area_percent_of_strongest": 49, "kinetic_energy_and_motion": "S 85%"}, {"frequency_cm-1": 170, "symmetry": "A2", "area_percent_of_strongest": "<1", "kinetic_energy_and_motion": "S 66%, Al 20%"}, {"frequency_cm-1": 173, "symmetry": "B1", "area_percent_of_strongest": 12, "kinetic_energy_and_motion": "S 68%, Al 22%"}, {"frequency_cm-1": 180, "symmetry": "B1", "area_percent_of_strongest": "<1", "kinetic_energy_and_motion": "S 75%, Al 21%"}, {"frequency_cm-1": 182, "symmetry": "A1", "area_percent_of_strongest": 25, "kinetic_energy_and_motion": "S 83%"}, {"frequency_cm-1": 182, "symmetry": "B2", "area_percent_of_strongest": 8, "kinetic_energy_and_motion": "S 73%, Al 21%"}, {"frequency_cm-1": 187, "symmetry": "A2", "area_percent_of_strongest": "<1", "kinetic_energy_and_motion": "S 78%"}, {"frequency_cm-1": 193, "symmetry": "A1", "area_percent_of_strongest": 84, "kinetic_energy_and_motion": "S 74%, Al 17%"}, {"frequency_cm-1": 194, "symmetry": "B2", "area_percent_of_strongest": 12, "kinetic_energy_and_motion": "S 81%"}, {"frequency_cm-1": 198, "symmetry": "A2", "area_percent_of_strongest": "<1", "kinetic_energy_and_motion": "S 78%"}, {"frequency_cm-1": 200, "symmetry": "A1", "area_percent_of_strongest": 33, "kinetic_energy_and_motion": "S 75%"}, {"frequency_cm-1": 201, "symmetry": "B1", "area_percent_of_strongest": "<1", "kinetic_energy_and_motion": "S 76%, Sn 16%"}, {"frequency_cm-1": 203, "symmetry": "B2", "area_percent_of_strongest": 2, "kinetic_energy_and_motion": "S 74%, Al 18%"}, {"frequency_cm-1": 206, "symmetry": "B1", "area_percent_of_strongest": 3, "kinetic_energy_and_motion": "S 82%"}, {"frequency_cm-1": 211, "symmetry": "B2", "area_percent_of_strongest": "<1", "kinetic_energy_and_motion": "S 77%, Sn 16%"}, {"frequency_cm-1": 212, "symmetry": "A1", "area_percent_of_strongest": 3, "kinetic_energy_and_motion": "S 73%, Al 20%"}, {"frequency_cm-1": 220, "symmetry": "B1", "area_percent_of_strongest": "<1", "kinetic_energy_and_motion": "S 84%"}, {"frequency_cm-1": 224, "symmetry": "B2", "area_percent_of_strongest": 6, "kinetic_energy_and_motion": "S 83%"}, {"frequency_cm-1": 227, "symmetry": "A2", "area_percent_of_strongest": "<1", "kinetic_energy_and_motion": "S 82%"}, {"frequency_cm-1": 230, "symmetry": "A2", "area_percent_of_strongest": "<1", "kinetic_energy_and_motion": "S 86%"}, {"frequency_cm-1": 234, "symmetry": "A1", "area_percent_of_strongest": 58, "kinetic_energy_and_motion": "S 87%"}, {"frequency_cm-1": 240, "symmetry": "B2", "area_percent_of_strongest": 8, "kinetic_energy_and_motion": "S 87%"}, {"frequency_cm-1": 243, "symmetry": "B1", "area_percent_of_strongest": "<1", "kinetic_energy_and_motion": "S 87%"}, {"frequency_cm-1": 245, "symmetry": "A2", "area_percent_of_strongest": "<1", "kinetic_energy_and_motion": "S 86%"}, {"frequency_cm-1": 250, "symmetry": "A1", "area_percent_of_strongest": 12, "kinetic_energy_and_motion": "S 84%"}, {"frequency_cm-1": 253, "symmetry": "A2", "area_percent_of_strongest": "<1", "kinetic_energy_and_motion": "S 89%"}, {"frequency_cm-1": 255, "symmetry": "B2", "area_percent_of_strongest": 2, "kinetic_energy_and_motion": "S 85%"}, {"frequency_cm-1": 257, "symmetry": "B1", "area_percent_of_strongest": 1, "kinetic_energy_and_motion": "S 86%"}, {"frequency_cm-1": 257, "symmetry": "A1", "area_percent_of_strongest": 3, "kinetic_energy_and_motion": "S 82%"}, {"frequency_cm-1": 282, "symmetry": "B2", "area_percent_of_strongest": 2, "kinetic_energy_and_motion": "S 86%"}, {"frequency_cm-1": 283, "symmetry": "B1", "area_percent_of_strongest": "<1", "kinetic_energy_and_motion": "S 90%"}, {"frequency_cm-1": 300, "symmetry": "A1", "area_percent_of_strongest": 11, "kinetic_energy_and_motion": "S 95%"}, {"frequency_cm-1": 301, "symmetry": "B2", "area_percent_of_strongest": "<1", "kinetic_energy_and_motion": "S 95%"}, {"frequency_cm-1": 314, "symmetry": "B1", "area_percent_of_strongest": "<1", "kinetic_energy_and_motion": "S 93%"}, {"frequency_cm-1": 315, "symmetry": "A2", "area_percent_of_strongest": "<1", "kinetic_energy_and_motion": "S 91%"}, {"frequency_cm-1": 335, "symmetry": "B1", "area_percent_of_strongest": "<1", "kinetic_energy_and_motion": "S 90%"}, {"frequency_cm-1": 339, "symmetry": "A2", "area_percent_of_strongest": "<1", "kinetic_energy_and_motion": "S 89%"}, {"frequency_cm-1": 359, "symmetry": "A1", "area_percent_of_strongest": 1, "kinetic_energy_and_motion": "S 93%; stretches Al–S"}, {"frequency_cm-1": 361, "symmetry": "B2", "area_percent_of_strongest": "<1", "kinetic_energy_and_motion": "S 94%; stretches Al–S"}, {"frequency_cm-1": 406, "symmetry": "A1", "area_percent_of_strongest": 7, "kinetic_energy_and_motion": "Al 66%, S 34%; stretches Al–S"}, {"frequency_cm-1": 410, "symmetry": "B1", "area_percent_of_strongest": "<1", "kinetic_energy_and_motion": "Al 62%, S 38%; stretches Al–S"}, {"frequency_cm-1": 410, "symmetry": "A2", "area_percent_of_strongest": "<1", "kinetic_energy_and_motion": "Al 63%, S 37%; stretches Al–S"}, {"frequency_cm-1": 410, "symmetry": "B2", "area_percent_of_strongest": "<1", "kinetic_energy_and_motion": "Al 63%, S 37%; stretches Al–S"}, {"frequency_cm-1": 416, "symmetry": "A1", "area_percent_of_strongest": 4, "kinetic_energy_and_motion": "Al 55%, S 45%; stretches Al–S"}, {"frequency_cm-1": 420, "symmetry": "B2", "area_percent_of_strongest": "<1", "kinetic_energy_and_motion": "Al 60%, S 40%; stretches Al–S"}, {"frequency_cm-1": 421, "symmetry": "B1", "area_percent_of_strongest": "<1", "kinetic_energy_and_motion": "Al 61%, S 38%; stretches Al–S"}, {"frequency_cm-1": 426, "symmetry": "A2", "area_percent_of_strongest": "<1", "kinetic_energy_and_motion": "Al 55%, S 45%; stretches Al–S"}, {"frequency_cm-1": 427, "symmetry": "A1", "area_percent_of_strongest": 2, "kinetic_energy_and_motion": "Al 59%, S 41%; stretches Al–S"}, {"frequency_cm-1": 427, "symmetry": "B2", "area_percent_of_strongest": "<1", "kinetic_energy_and_motion": "Al 54%, S 46%; stretches Al–S"}, {"frequency_cm-1": 428, "symmetry": "B1", "area_percent_of_strongest": "<1", "kinetic_energy_and_motion": "Al 54%, S 46%; stretches Al–S"}, {"frequency_cm-1": 429, "symmetry": "A2", "area_percent_of_strongest": "<1", "kinetic_energy_and_motion": "Al 52%, S 47%; stretches Al–S"}, {"frequency_cm-1": 434, "symmetry": "A1", "area_percent_of_strongest": 2, "kinetic_energy_and_motion": "Al 63%, S 37%; stretches Al–S"}, {"frequency_cm-1": 442, "symmetry": "B2", "area_percent_of_strongest": "<1", "kinetic_energy_and_motion": "Al 68%, S 31%; stretches Al–S"}, {"frequency_cm-1": 446, "symmetry": "B1", "area_percent_of_strongest": "<1", "kinetic_energy_and_motion": "Al 62%, S 38%; stretches Al–S"}, {"frequency_cm-1": 450, "symmetry": "A1", "area_percent_of_strongest": 3, "kinetic_energy_and_motion": "Al 64%, S 36%; stretches Al–S"}, {"frequency_cm-1": 455, "symmetry": "B2", "area_percent_of_strongest": 1, "kinetic_energy_and_motion": "Al 55%, S 44%; stretches Al–S"}, {"frequency_cm-1": 455, "symmetry": "A2", "area_percent_of_strongest": "<1", "kinetic_energy_and_motion": "Al 61%, S 39%; stretches Al–S"}, {"frequency_cm-1": 459, "symmetry": "A1", "area_percent_of_strongest": 2, "kinetic_energy_and_motion": "Al 57%, S 43%; stretches Al–S"}, {"frequency_cm-1": 460, "symmetry": "B2", "area_percent_of_strongest": "<1", "kinetic_energy_and_motion": "Al 62%, S 37%; stretches Al–S"}, {"frequency_cm-1": 467, "symmetry": "B1", "area_percent_of_strongest": "<1", "kinetic_energy_and_motion": "Al 57%, S 43%; stretches Al–S"}, {"frequency_cm-1": 467, "symmetry": "A2", "area_percent_of_strongest": "<1", "kinetic_energy_and_motion": "Al 66%, S 34%; stretches Al–S"}, {"frequency_cm-1": 475, "symmetry": "B1", "area_percent_of_strongest": 3, "kinetic_energy_and_motion": "Al 64%, S 36%; stretches Al–S"}, {"frequency_cm-1": 479, "symmetry": "A2", "area_percent_of_strongest": "<1", "kinetic_energy_and_motion": "Al 62%, S 38%; stretches Al–S"}], "optical_modes_by_where_symmetry_allows_them": {"Raman": "27A2", "Raman and infrared": "26A1 + 26B1 + 26B2"}, "mean_electronic_permittivity": 6.81}, "ground_state": {"method": "r²SCAN", "program": "dft", "energy_above_hull_meV_per_atom": 0, "magnetic_order": "none"}, "notes_on_the_results": {"notes": ["Its lines under 50 cm⁻¹ aren't counted among the strongest, in the shares or in the efficiencies. They lie close to the laser's own line, and their areas go nearly as the inverse square of an unsure frequency. As calculated, and in percent of the strongest line above 50 cm⁻¹, those areas are 24 at 33, 1 at 41 and under 1 at 42 cm⁻¹.", "The line at 193 cm⁻¹ is 84% as strong as the strongest, so a small error could make them change places.", "In the vibration at 56 cm⁻¹, with the largest move of an atom taken as 0.1 Å, the first-order changes of length include −0.08 to +0.08 Å for Sn–S (2.63 to 3.15 Å long, and changing most at 3.15).", "For the three strongest lines above 50 cm⁻¹, the sites with at least 15% of the kinetic energy are: Sn2 (65%) in the A1 line at 56 cm⁻¹; S1 (32%) and S3 (22%) in the A1 line at 193 cm⁻¹; Sn1 (49%) and Sn2 (19%) in the A1 line at 93 cm⁻¹. An element's sites are numbered in the structure's order.", "With a least direct gap of only 2.13 eV in r²SCAN, the Raman strengths are rough, and in our test a gap of 1.2 eV gave ZnO the wrong strongest line. They grow fast as a gap narrows, so any error in the gap shows in them, and a laser of 2.33 eV that is near the real gap, or above it, gives other strengths, by resonance."]}, "run_times": {"this_property": ["r²SCAN DFPT Γ-point phonons, permittivity and Born charges with their ground state (36 atoms, 24 k-points, further k-points of its own for the field's response): 9.5 min on 16 vCPUs (Intel Xeon).", "r²SCAN DFPT Raman tensors and χ⁽²⁾ with their ground state (36 atoms, 24 k-points, 72-point k-mesh for the density and further k-points of its own for the field's response): 25 min on 16 vCPUs (Intel Xeon).", "Together these used 9.3 vCPU-hours."]}}